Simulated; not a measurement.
{"material": "amorphous Si₁₈Ge₉Te₇₃", "family": "chalcogenide glasses", "design": {"Ge": 9, "As": 0, "Sb": 0, "Si": 18, "Ga": 0, "chalcogens": {"Te": 100}}, "nominal_atomic_percent": {"Si": 18, "Ge": 9, "Te": 73.0}, "method": "One small cell of this glass, which a learned potential quenched from the melt. r²SCAN-D3 in the DFT code relaxed the atoms without spin, in a cell whose volume the potential had set, and HSE06 was run on the result. A gap lies between a cell's highest filled and lowest empty levels at Γ. The gap without tail states leaves about four orbitals per hundred atoms out of each band. The formation energy is from the elements' crystals, with no correction. The quench is many orders of magnitude faster than any real melt's, and the glass has no hydrogen or pores, so a deposited film may be denser or lighter. This composition may crystallise or unmix when it is really melted. In tests r²SCAN-D3 lowered the potential's resting cells by 20 to 75 meV/atom, so the potential's structures are approximate.", "check_against_measurements": "None of these values has been checked against measurements.", "atoms_in_the_cell": {"Ge": 7, "Si": 14, "Te": 57}, "shows_crystalline_order": false, "formation_energy_ev_per_atom": 0.03, "r2scan_gap_ev": 0.267, "r2scan_gap_without_tail_states_ev": 1.278, "hse06_gap_ev": 0.356, "hse06_gap_without_tail_states_ev": 1.648, "relaxation": {"converged": true, "steps": 27, "energy_change_ev": -1.941, "largest_force_left_ev_per_angstrom": 0.04}, "structure_from_the_learned_potential": {"cubic_cell_side_angstrom": 14.155, "positions_angstrom": {"Ge": [[12.435, 7.746, 11.454], [11.443, 5.538, 11.287], [1.495, 11.192, 10.864], [12.62, 8.941, 0.992], [1.96, 11.79, 6.618], [0.66, 7.442, 12.161], [4.546, 9.344, 1.717]], "Si": [[0.296, 3.683, 4.614], [5.794, 5.746, 0.451], [6.138, 0.576, 9.578], [7.914, 2.079, 9.464], [3.02, 2.446, 3.396], [7.05, 8.272, 13.128], [13.471, 10.488, 4.121], [9.881, 0.565, 1.714], [10.464, 0.169, 11.754], [13.812, 3.635, 12.17], [12.765, 0.019, 11.15], [10.655, 14.007, 8.089], [10.377, 7.041, 8.208], [6.432, 2.198, 1.837]], "Te": [[3.137, 5.549, 6.373], [11.837, 4.358, 13.589], [1.881, 8.651, 10.16], [9.178, 2.347, 11.641], [13.093, 4.181, 9.815], [5.701, 14.086, 7.178], [2.905, 11.3, 13.09], [9.509, 12.769, 9.978], [2.459, 12.812, 9.017], [0.315, 1.229, 12.566], [8.238, 6.26, 0.01], [12.276, 0.749, 2.563], [1.724, 5.038, 12.557], [1.975, 12.618, 2.441], [11.138, 5.42, 6.407], [8.649, 8.698, 7.354], [1.726, 4.51, 2.721], [6.331, 12.952, 11.321], [10.911, 8.981, 13.15], [9.975, 13.09, 13.887], [5.046, 6.764, 2.607], [2.734, 0.925, 1.389], [13.147, 11.695, 11.543], [4.812, 7.111, 12.693], [3.741, 12.708, 4.631], [11.875, 7.193, 2.8], [8.473, 4.976, 5.607], [8.864, 2.896, 1.517], [13.032, 0.469, 8.674], [7.788, 7.574, 4.969], [5.351, 9.32, 10.026], [12.174, 8.629, 9.003], [3.576, 5.973, 8.983], [6.225, 4.032, 9.236], [7.438, 11.924, 7.09], [8.374, 13.464, 3.333], [1.004, 8.593, 0.327], [1.857, 9.169, 6.61], [0.289, 5.487, 6.38], [1.618, 1.63, 5.323], [9.214, 5.687, 9.991], [4.308, 2.212, 10.141], [10.547, 12.426, 6.153], [7.978, 9.278, 10.994], [12.563, 11.389, 1.952], [13.652, 12.413, 5.762], [3.959, 13.771, 12.555], [6.287, 13.833, 1.526], [6.873, 10.182, 0.575], [11.688, 8.903, 4.965], [5.419, 10.451, 4.071], [12.065, 3.188, 3.912], [5.251, 10.065, 7.35], [5.036, 3.361, 0.056], [1.438, 9.103, 3.856], [9.401, 1.963, 7.432], [5.438, 2.809, 4.097]]}}, "structure_relaxed_by_dft": {"cubic_cell_side_angstrom": 14.155, "positions_angstrom": {"Ge": [[12.292, 7.726, 11.239], [11.293, 5.528, 11.117], [1.39, 11.401, 11.059], [12.672, 9.004, 0.913], [2.094, 11.962, 6.522], [0.502, 7.529, 11.97], [4.618, 8.894, 1.748]], "Si": [[0.453, 3.415, 5.016], [5.774, 5.683, 0.151], [6.193, 0.584, 9.66], [7.988, 2.047, 9.409], [3.159, 2.236, 3.731], [6.95, 8.393, 13.092], [13.366, 10.565, 4.07], [9.962, 0.882, 1.706], [10.447, 0.352, 11.651], [13.651, 3.688, 11.889], [12.753, 0.1, 11.071], [10.723, 13.926, 8.02], [10.261, 7.132, 8.083], [6.445, 2.275, 1.767]], "Te": [[3.071, 5.791, 6.026], [11.881, 4.587, 13.483], [1.817, 8.947, 10.235], [9.042, 2.456, 11.656], [12.49, 3.758, 9.662], [5.527, 14.048, 7.368], [2.704, 11.652, 13.382], [9.523, 12.823, 9.964], [2.651, 12.65, 9.153], [0.297, 1.359, 12.462], [8.175, 6.219, 13.722], [12.432, 1.167, 2.226], [1.584, 5.117, 11.9], [2.365, 12.165, 2.95], [11.114, 5.56, 6.245], [8.353, 8.585, 7.22], [1.789, 4.292, 3.042], [6.351, 13.162, 11.671], [10.942, 8.921, 13.106], [10.207, 13.386, 13.906], [5.257, 6.31, 2.526], [2.56, 0.634, 1.901], [13.016, 11.797, 11.612], [4.656, 7.315, 12.679], [4.703, 12.02, 4.64], [12.069, 7.296, 2.818], [8.489, 4.766, 5.787], [8.835, 3.15, 1.572], [13.134, 0.367, 8.573], [7.642, 7.232, 4.831], [5.39, 10.604, 10.199], [12.092, 8.739, 8.82], [3.806, 6.333, 8.659], [6.381, 3.912, 8.729], [7.242, 12.017, 6.692], [8.508, 13.665, 3.271], [0.993, 8.562, 0.166], [1.517, 9.357, 6.818], [0.365, 5.383, 6.643], [2.067, 1.662, 5.931], [9.022, 6.042, 10.002], [4.418, 2.357, 10.023], [10.537, 12.394, 6.025], [7.839, 9.584, 11.038], [12.78, 11.457, 1.797], [13.56, 12.573, 5.585], [3.917, 14.02, 12.733], [6.486, 13.937, 1.387], [6.962, 9.929, 0.883], [11.425, 9.126, 4.772], [5.13, 9.31, 4.388], [12.223, 2.617, 4.634], [4.985, 8.721, 8.047], [5.042, 3.259, 14.034], [1.371, 9.189, 4.024], [9.394, 1.812, 7.365], [5.607, 2.667, 4.158]]}}, "run_times": ["a learned potential's quench at 0.5 K/ps in LAMMPS, 4 melts to a run, 4 runs (400 atoms): 4,329 to 4,925 s each on 4 vCPUs (AMD EPYC).", "a learned potential's quench of 6 small cells in LAMMPS (78 atoms): 200 s on 4 vCPUs (AMD EPYC).", "r²SCAN-D3 relaxation, 6 runs (78 to 81 atoms): 97 to 627 s each on 16 vCPUs (AMD EPYC, Intel Xeon).", "r²SCAN-D3 single point, 6 runs (78 to 81 atoms): 10 to 36 s each on 16 vCPUs (AMD EPYC).", "HSE06 single point, 6 runs (78 to 81 atoms): 26 to 81 s each on 16 vCPUs (AMD EPYC)."]}